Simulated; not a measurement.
{"property": "nucleation of a metal on a surface: a small cluster", "metal": "Mo", "atoms": 3, "substrate": "Si₀.₅Ge₀.₅(100)-(2×1), with one H on each dimer atom", "series": ["Mo clusters on Si₀.₅Ge₀.₅(100)-(2×1), with one H on each dimer atom, by the number of atoms", "Clusters of 3 atoms on Si₀.₅Ge₀.₅(100)-(2×1), with one H on each dimer atom, by the metal", "Clusters of 3 Mo atoms, by the substrate"], "slab": "The slab was cut from the bulk crystal, with 7 atomic layers and an H-capped back. The lowest 2 layers and their H are held. Its cell has 80 atoms. The alloy is one random arrangement, with each layer half Ge and every dimer Si–Ge, whereas Ge gathers at a real face.", "method": "Plane-wave PAW DFT, with a dipole correction, a 2×2 k-mesh shifted off Γ and 0.03 eV of Gaussian smearing, from which the energies are extrapolated to none. r²SCAN+rVV10 (cutoff 510 eV) chose the structures. PBEsol (510 eV) and rev-vdW-DF2 (510 eV) relaxed those again wherever they give a value, with no wider search. All are on r²SCAN+rVV10's lattice. In the DFT code each final energy had a search for lower electronic states with collinear spins, which doesn't try every magnetic order. There is no spin–orbit, zero-point or thermal term, and no vibrations were calculated. The free atom is in each method's lowest state, which needn't be the real atom's.", "search": "The learned potentials PET-MAD-S v1.6.0 and PET-OMat-S v1.0.0 (with D3) and a third one relaxed 594 random, grown and altered starts, some of them as deep as the lone adatom, and any that split or came within 4.3 Å of its periodic image was dropped. r²SCAN+rVV10 at 450 eV on a 1×1 k-mesh shifted off Γ began to relax 20 of their low structures, and went on with 3, of which 2 had the full settings. A potential also chose some of the relaxations' steps, but every structure here ends on DFT's own forces (at most 0.06 eV/Å, or 0.08 in the other relaxed methods). PBEsol's values for the lowest cluster of 3 are from another structure, which another search had chosen, and which is 0.17 eV lower in that method. The lowest cluster was relaxed from a structure that another search had found.", "definitions": "On the learned potentials most of this metal's clusters break bonds of this surface, so flat and heaped ones aren't compared. The energies are of the lowest structure that was met by relaxing clusters onto the surface, and include any reaction, so the binding against free atoms is only a lower bound. A positive binding is a gain.", "known_errors": "This method missed our own marks against measurements. In r²SCAN+rVV10, dimers' binding on metals had a median error of 47% (0.09 eV; always guessing the measured median gives 34%), too strong in 6 of 14, with the right sign in 10 of 11 changes over 0.1 eV. Lone atoms' binding, nearly all on metals, had a median error of 26% (0.53 eV; always guessing the measured median gives 15%), too strong in 21 of 26, with the right sign in 48 of 62 changes over 0.1 eV. Whether the flat cluster of six is the lower gave the observed wetting in 50 of 59 pairs, and wrongly said 'wets' in 9 and 'does not wet' in 0, while guessing that metals alone are wetted gets 50. No nitride, silica or passivated face was among these. A search of twice the effort from another seed, on 5 random pairs of this sort, ended over 0.1 eV lower for 3 of 10 structures and as much higher for 1 (by at most 0.6 eV, or 4% of that one's binding against free atoms).", "doubts": ["Some of these results are doubtful; see the notes after them."], "energies_eV": {"energy per atom over the bulk metal": {"r²SCAN+rVV10": 2.08, "PBEsol": 1.85, "rev-vdW-DF2": 1.91}, "binding per atom, against free atoms": {"r²SCAN+rVV10": 3.9, "PBEsol": 5.27, "rev-vdW-DF2": 4.85}}, "structures_in_r²SCAN+rVV10": {"surface_cell_ang": [[11.07, 0.0], [0.0, 11.07]], "lowest": {"shape": "planar", "distances_between_neighbours_ang": [2.37, 2.44, 2.48], "each_atom's_nearest_in_the_slab_ang": ["Si 2.48, Si 2.54, Ge 2.58, Ge 2.70", "Si 2.47, Si 2.55, Si 2.58, Ge 2.71, Ge 2.77", "Ge 2.47, Si 2.55, Si 2.65"], "heights_over_the_clean_slab's_highest_atom_but_H_ang": [-1.2, -0.93, -0.55], "slab_bonds_parted": {"Ge–Ge": 1, "Ge–Si": 3, "Si–Si": 1}, "largest_move_of_a_slab_atom_but_H_ang": 3.23, "bader_charge_e": 1.12, "atoms'_Hirshfeld_moments_muB": [0.0, 0.0, 0.0], "moment_of_the_cell_muB": 0.0, "highest_filled_and_lowest_empty_level_on_the_mesh_from_the_vacuum_eV": [-4.82, -3.98], "binding_within_the_cluster_lifted_off_and_frozen_eV": 3.45, "binding_of_that_frozen_cluster_to_the_slab_eV": 8.26, "distance_to_its_periodic_image_ang": 8.8, "atoms_from_its_middle_ang": ["Mo 1.40 0.13 -0.31", "Mo -0.87 1.10 -0.04", "Mo -0.53 -1.22 0.34"], "nearest_slab_atoms_ang": ["Si -0.88 3.05 1.48", "Ge 0.55 0.11 2.13", "Si -0.30 -0.36 -2.05", "Si 1.83 -2.37 -0.09", "Si -2.61 2.05 -1.69", "Ge 2.88 1.93 -1.66", "Ge -3.09 -0.13 0.92", "Ge 1.11 3.22 -0.27", "Si 1.48 0.58 -3.23", "Ge 4.39 0.46 -0.22", "Ge 3.69 -1.54 1.14", "Si 0.67 -4.15 0.93", "H -3.13 -0.59 2.40"]}}, "lone_adatom": {"in_r²SCAN+rVV10": {"each_atom's_nearest_in_the_slab_ang": ["H 1.69, Si 2.43, Ge 2.59, Si 2.74, Ge 2.79"], "heights_over_the_clean_slab's_highest_atom_but_H_ang": [-1.1], "slab_bonds_parted": {"Ge–H": 1}, "largest_move_of_a_slab_atom_but_H_ang": 0.5, "bader_charge_e": 0.63, "atoms'_Hirshfeld_moments_muB": [1.2], "moment_of_the_cell_muB": 2.0, "highest_filled_and_lowest_empty_level_on_the_mesh_from_the_vacuum_eV": [-4.66, -4.09]}}, "free_atom's_unpaired_electrons": {"r²SCAN+rVV10": 6.0, "PBEsol": 6.0, "rev-vdW-DF2": 6.0, "HSE06+D3(BJ)": 6.0}, "bulk_metal_cohesive_energy_eV": {"r²SCAN+rVV10": 5.99, "PBEsol": 7.12, "rev-vdW-DF2": 6.76}, "clean_slab_in_r²SCAN+rVV10": {"band_edges_from_the_vacuum_on_a_2x2_mesh_through_Gamma_eV": [-5.02, -3.58]}, "other_runs": "Those of the lone adatom, the clean slab and the other references are in this pair's record of two atoms, and each smaller cluster's in its own.", "notes_on_the_results": {"doubts": ["The lone adatom lies 1.1 Å below the slab's highest atom but H, and so in the surface or a hollow of it.", "Under the lowest cluster, a slab atom over 4.5 Å away moved by 1.0 Å, so its energy may include a change of the surface itself.", "An atom of the lowest cluster lies 1.2 Å below the slab's highest atom but H, and so in the surface or a hollow of it.", "The lowest cluster of 2 lies at another depth than this size's, by over 1.5 Å. So a binding that counts from such a one includes a change of place, and can be large and of either sign.", "Where a surface reacts, a wider search often finds a lower lone adatom, and this one has had none. So no binding of a lone adatom, or against one, is given.", "On the learned potentials, bonds of the slab parted under 100% of the clusters of four that were let down on it. Such structures are many, so a lower one may well have been missed, for the lone adatom too.", "The program questioned the state or energy of the lowest cluster of 2 in HSE06+D3(BJ) (dispersion_reference_change)."]}, "run_times": ["relaxations with a learned potential, and not DFT, 2 runs (83 atoms): 10 to 31 s each on one shared H100.", "search for a cluster's structures on the learned potential PET-MAD-S v1.6.0 (83 atoms): 1,074 s on 8 vCPUs (Intel Xeon).", "search for a cluster's structures on the learned potential PET-OMat-S v1.0.0 (83 atoms): 1,160 s on 8 vCPUs (AMD EPYC).", "r²SCAN+rVV10 points of a first look at a cluster, in the DFT code, 4 runs (83 atoms): 277 to 472 s each on 8 vCPUs (AMD EPYC, AMD EPYC 9755, Intel Xeon).", "r²SCAN+rVV10 points of a first look at a cluster (first steps chosen on PET-MAD-S v1.6.0, corrected to them), in the DFT code, 4 runs (83 atoms): 189 to 636 s each on 8 vCPUs (AMD EPYC, Intel Xeon).", "r²SCAN+rVV10 points of a first look at a cluster (first steps chosen on PET-OMat-S v1.0.0, corrected to them), in the DFT code, 4 runs (83 atoms): 235 to 856 s each on 8 vCPUs (AMD EPYC, AMD EPYC 9755, Intel Xeon).", "r²SCAN+rVV10 points that relax a cluster (first steps chosen on PET-OMat-S v1.0.0, corrected to them), in the DFT code, 2 runs (83 atoms): 135 to 202 s each on 8 vCPUs (AMD EPYC 9755).", "r²SCAN+rVV10 points that relax a cluster (first steps chosen on PET-MAD-S v1.6.0, corrected to them), in the DFT code (83 atoms): 1,319 s on 8 vCPUs (Intel Xeon).", "r²SCAN+rVV10 points that relax a cluster, with the search for lower states (first steps chosen on PET-OMat-S v1.0.0, corrected to them), in the DFT code (83 atoms): 1,267 s on 16 vCPUs (Intel Xeon).", "r²SCAN+rVV10 points that relax a cluster, with the search for lower states (first steps chosen on PET-MAD-S v1.6.0, corrected to them), in the DFT code (83 atoms): 512 s on 16 vCPUs (AMD EPYC).", "search for a cluster's structures at the lone adatom's depth, on the learned potential PET-MAD-S v1.6.0, 3 runs (83 atoms): 90 to 120 s each on 16 vCPUs (Intel Xeon).", "search for a cluster's structures at the lone adatom's depth, on the learned potential PET-OMat-S v1.0.0, 3 runs (83 atoms): 71 to 125 s each on 16 vCPUs (AMD EPYC, Intel Xeon).", "r²SCAN+rVV10 points of a first look at a cluster (first steps chosen on PET-MAD-S v1.6.0, corrected to them), in the DFT code, 3 runs (83 atoms): 25 to 26 s each on one H100.", "r²SCAN+rVV10 points of a first look at a cluster (first steps chosen on PET-OMat-S v1.0.0, corrected to them), in the DFT code, 4 runs (83 atoms): 21 to 27 s each on one H100.", "PBEsol points that relax a cluster, with the search for lower states (first steps chosen on PET-OMat-S v1.0.0, corrected to them), in the DFT code (83 atoms): 177 s on 16 vCPUs (AMD EPYC).", "rev-vdW-DF2 points that relax a cluster, with the search for lower states (first steps chosen on PET-OMat-S v1.0.0, corrected to them), in the DFT code (83 atoms): 487 s on 16 vCPUs (Intel Xeon).", "r²SCAN+rVV10 single points of a cluster lifted off its slab, with the search for lower states, in the DFT code (3 atoms): 368 s on 8 vCPUs (Intel Xeon).", "r²SCAN+rVV10 points that relax a cluster, with the search for lower states, in the DFT code (83 atoms): 25 s on one H100.", "PBEsol points that relax a cluster, with the search for lower states, in the DFT code (83 atoms): 22 s on one H100.", "rev-vdW-DF2 points that relax a cluster, with the search for lower states, in the DFT code (83 atoms): 22 s on one H100.", "r²SCAN+rVV10 single points of a cluster lifted off its slab, with the search for lower states, in the DFT code (3 atoms): 20 s on one H100."]}